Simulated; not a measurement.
{"series": "Thermal ALD on TiSi(210) with SiH3N(CH3)2", "what_changes": "the metal's precursor", "about": "These values are gathered from the members' own records, and the series may have further members that aren't given here. A pair of members is compared in the methods that have both. The methods disagree on it if two put it in opposite orders, each by more than any stated margin, and it's otherwise too close to tell if one is within that margin. Signs are counted likewise. A percentage is null where the mean size is within the margin. Agreement between methods doesn't show that they're right.", "quantities": [{"quantity": "the lowest temperature at which the precursor by itself goes on depositing its metal, or a carbide, nitride, oxide or phosphide of it, in K", "methods_and_checks": ["Our own mean-field simulations of thermal ALD on one face of the film, every 25 °C from 50 to 650 °C, with rate constants from plane-wave DFT: rev-vdW-DF2's structures and vibrations, and each functional's single points. Doses are 10 Pa of the precursor for 2 s and 100 Pa of each co-reactant for 10 s. optB88-vdW is close kin to rev-vdW-DF2, and RPBE has no dispersion, which can give a molecule a false barrier to landing. The model has only the film's own surface and buries free carbon only where a quantity says so, so it can miss the decomposition that ends a real window. It assumes that by-products never return, so that an uphill cycle can run, that a dose of Si or B limits itself, and that just one layer of a compound film can react in a cycle, and mixes freely. It also assumes that H and a co-reactant's own species don't crowd the precursor's, though in DFT's layers they do. Many windows rest on that, so a note gives rev-vdW-DF2's value with shared crowding where it differs. Each cycle has its own list of steps, whose choice can change a carbon-bearing precursor's growth hundreds of times, and decide whether there is any. A full layer can jam, since a step's products need their whole size in it, which can give a false lack of growth. Growth can be very sensitive to those sizes: making one residue 7% smaller cut one cycle's a hundredfold, and giving fragments that differ only in H their own sizes, in place of one, moved some onsets by over 200 K, in several functionals alike. Growth counts as the film's where it's near its composition, the precursor doesn't go on depositing with its residues, and no one foreign solid stays favoured, with over one atom a nm² of its foreign elements on the face, through all the doses (in unlimited growth, the precursor's) of the last cycle, or of most of the last ones where they swing. One usually is after some dose, so a real film may be impure. Growth doesn't count as self-limited where a longer dose of the precursor, or of a co-reactant with Al or Zn, was found to raise the deposit steeply, to several layers. All four functionals put every checked deposition from a halide, a carbonyl or RuO4 too far uphill, by about half of its enthalpy's mean size, so a lack of growth, or etching, may be false even where they agree. This model missed our pass mark against published processes (70% of each outcome right, and temperatures within 50 K, better than guessing their median and 75% in order). So did an earlier version, whose cases guided its changes. It ran at its own doses, on flat faces, and is fitted to no case, but wasn't built blind to any. Growth counted, self-limited or not, at any temperature that the paper tried, unless one foreign solid stayed favoured. The figures are rev-vdW-DF2's. Its new cases are too few for a pass. Of 6 processes that grew the metal, it grew it in 3, but all of those are just old cases with one more dose. In 6 that grew an oxide or a nitride, it grew no metal, but nothing else either. For 7 precursors, its temperatures of decomposition were a mean 219 K from the published ones (42% of the absolute temperature; +162 K with its sign), or 120 K (23%; +40 K) if their carbon can become graphite, against 85 K for guessing their median. Many of the published ones are only upper bounds, and one is disputed. On the old cases, which are no test of the changes, it grew the metal in 19 of the 24 that did (RPBE in 4, and rev-vdW-DF2 in 2 if every adsorbate crowds every other), and wrongly in 3 of the 11 that didn't. It was off by 78 K (16%; +58 K) in 18 lowest reported temperatures of growth, against 47 K for guessing, and by 267 K (50%; +255 K) in 8 of decomposition, or 126 K (24%; +37 K) with graphite, against 86 K. Temperatures outside 50 to 650 °C count as those ends, and without graphite 9 of the 15 precursors didn't decompose below 650 °C. Most of the processes that grew the metal burn the ligands of Ru, Rh or Ir, and none confirms the model's growth from a chloride, or of a silicide or an aluminide. The model also missed our pass mark on published processes for Co, Cu, Ni, Pt, W and four nitrides, with no silicide or aluminide among them. They were listed beforehand, but the model was then changed after runs on closely related cycles, and a few weren't calculated. In rev-vdW-DF2 it grew the metal in 13 of 15 that did (7 if every adsorbate crowds every other, and 4 in RPBE), though two of those were only a Cu precursor's own decomposition. The count stayed at 13 until more of nitrogen's steps were added, which made it 14, but that came after these results had been seen, so the gain is no test. It grew the metal in just 2 of 12 more that had been set aside as poorer tests. It grew a conducting nitride in 2 of 10 that did, and only from 450 °C. Of 28 that gave an oxide, another nitride or nothing, it wrongly grew the conductor in 11 (4 with that crowding), and nothing in 14. With O₂ or O₃ as the only co-reactant, all 12 processes of Co, Cu, Ni and W really gave oxides, but it gave the metal in 7. It was off by a mean 122 K (23% of the absolute temperature; +89 K with its sign) in 11 lowest reported temperatures of growth, most of all on the nitrides, against 79 K for guessing their median. In 11 temperatures of decomposition, many only bounds and none on Cu or Ni, it was off by 264 K (51%; +264 K), or 135 K (26%; +84 K) with graphite, against 66 K. Those figures count as 650 °C the 2 that didn't grow below that, and the 7 that didn't decompose (1 with graphite)."], "members": [{"member": "Ti(C6H6)2", "note": "No temperature can be given in rev-vdW-DF2, r²SCAN+rVV10, optB88-vdW and RPBE. The precursor's carbon has no sink in the model's main runs, so any that stays shuts the face, and limits the growth by assumption. A lack of deposition by the precursor alone, or a window's upper end, is therefore no sign that it's stable. In the other limit, if its carbon can also become graphite with no barrier, which may be too easy, the precursor alone first goes on depositing at 425 °C in rev-vdW-DF2. Only bare C atoms and chains become graphite, so any other fragments can jam the face, and delay that by over 100 K."}, {"member": "Ti(CH3)2Cp2", "note": "No temperature can be given in rev-vdW-DF2, r²SCAN+rVV10 and RPBE. With shared crowding, 723 K. Any metal from the precursor by itself grows at this compound face's rates, though it would soon cover the face, so such growth may be false. The precursor's carbon has no sink in the model's main runs, so any that stays shuts the face, and limits the growth by assumption. A lack of deposition by the precursor alone, or a window's upper end, is therefore no sign that it's stable. In the other limit, if its carbon can also become graphite with no barrier, which may be too easy, the precursor alone first goes on depositing at 325 °C in rev-vdW-DF2. Only bare C atoms and chains become graphite, so any other fragments can jam the face, and delay that by over 100 K.", "optB88-vdW": 873.0}, {"member": "Ti(N(CH3)2)3Cp", "note": "No temperature can be given in rev-vdW-DF2, r²SCAN+rVV10, optB88-vdW and RPBE. The precursor's carbon has no sink in the model's main runs, so any that stays shuts the face, and limits the growth by assumption. A lack of deposition by the precursor alone, or a window's upper end, is therefore no sign that it's stable. In the other limit, if its carbon can also become graphite with no barrier, which may be too easy, the precursor alone first goes on depositing at 400 °C in rev-vdW-DF2. Only bare C atoms and chains become graphite, so any other fragments can jam the face, and delay that by over 100 K."}, {"member": "Ti(N(CH3)2)4", "note": "No temperature can be given in RPBE. With shared crowding, 498 K. Any metal from the precursor by itself grows at this compound face's rates, though it would soon cover the face, so such growth may be false. The precursor's carbon has no sink in the model's main runs, so any that stays shuts the face, and limits the growth by assumption. A lack of deposition by the precursor alone, or a window's upper end, is therefore no sign that it's stable. In the other limit, if its carbon can also become graphite with no barrier, which may be too easy, the precursor alone first goes on depositing at 200 °C in rev-vdW-DF2. Only bare C atoms and chains become graphite, so any other fragments can jam the face, and delay that by over 100 K.", "rev-vdW-DF2": 548.0, "r²SCAN+rVV10": 598.0, "optB88-vdW": 548.0}, {"member": "TiBr4", "note": "None up to 923 K in rev-vdW-DF2, r²SCAN+rVV10, optB88-vdW and RPBE. In rev-vdW-DF2 and optB88-vdW it may lie at a temperature above 673 K whose equations couldn't be integrated."}, {"member": "TiCl4", "note": "None up to 923 K in rev-vdW-DF2, r²SCAN+rVV10, optB88-vdW and RPBE. In r²SCAN+rVV10 it may lie at a temperature above 673 K whose equations couldn't be integrated."}, {"member": "TiCpCl3", "note": "No temperature can be given in rev-vdW-DF2, r²SCAN+rVV10, optB88-vdW and RPBE. With shared crowding, 848 K. The precursor's carbon has no sink in the model's main runs, so any that stays shuts the face, and limits the growth by assumption. A lack of deposition by the precursor alone, or a window's upper end, is therefore no sign that it's stable. In the other limit, if its carbon can also become graphite with no barrier, which may be too easy, the precursor alone first goes on depositing at 350 °C in rev-vdW-DF2. Only bare C atoms and chains become graphite, so any other fragments can jam the face, and delay that by over 100 K."}, {"member": "TiI4", "note": "None up to 923 K in rev-vdW-DF2, r²SCAN+rVV10, optB88-vdW and RPBE."}]}, {"quantity": "the lowest temperature at which one dose of the precursor by itself leaves a C atom a nm² in broken ligands, in K", "methods_and_checks": ["Our own mean-field simulations of thermal ALD on one face of the film, every 25 °C from 50 to 650 °C, with rate constants from plane-wave DFT: rev-vdW-DF2's structures and vibrations, and each functional's single points. Doses are 10 Pa of the precursor for 2 s and 100 Pa of each co-reactant for 10 s. optB88-vdW is close kin to rev-vdW-DF2, and RPBE has no dispersion, which can give a molecule a false barrier to landing. The model has only the film's own surface and buries free carbon only where a quantity says so, so it can miss the decomposition that ends a real window. It assumes that by-products never return, so that an uphill cycle can run, that a dose of Si or B limits itself, and that just one layer of a compound film can react in a cycle, and mixes freely. It also assumes that H and a co-reactant's own species don't crowd the precursor's, though in DFT's layers they do. Many windows rest on that, so a note gives rev-vdW-DF2's value with shared crowding where it differs. Each cycle has its own list of steps, whose choice can change a carbon-bearing precursor's growth hundreds of times, and decide whether there is any. A full layer can jam, since a step's products need their whole size in it, which can give a false lack of growth. Growth can be very sensitive to those sizes: making one residue 7% smaller cut one cycle's a hundredfold, and giving fragments that differ only in H their own sizes, in place of one, moved some onsets by over 200 K, in several functionals alike. Growth counts as the film's where it's near its composition, the precursor doesn't go on depositing with its residues, and no one foreign solid stays favoured, with over one atom a nm² of its foreign elements on the face, through all the doses (in unlimited growth, the precursor's) of the last cycle, or of most of the last ones where they swing. One usually is after some dose, so a real film may be impure. Growth doesn't count as self-limited where a longer dose of the precursor, or of a co-reactant with Al or Zn, was found to raise the deposit steeply, to several layers. All four functionals put every checked deposition from a halide, a carbonyl or RuO4 too far uphill, by about half of its enthalpy's mean size, so a lack of growth, or etching, may be false even where they agree. This model missed our pass mark against published processes (70% of each outcome right, and temperatures within 50 K, better than guessing their median and 75% in order). So did an earlier version, whose cases guided its changes. It ran at its own doses, on flat faces, and is fitted to no case, but wasn't built blind to any. Growth counted, self-limited or not, at any temperature that the paper tried, unless one foreign solid stayed favoured. The figures are rev-vdW-DF2's. Its new cases are too few for a pass. Of 6 processes that grew the metal, it grew it in 3, but all of those are just old cases with one more dose. In 6 that grew an oxide or a nitride, it grew no metal, but nothing else either. For 7 precursors, its temperatures of decomposition were a mean 219 K from the published ones (42% of the absolute temperature; +162 K with its sign), or 120 K (23%; +40 K) if their carbon can become graphite, against 85 K for guessing their median. Many of the published ones are only upper bounds, and one is disputed. On the old cases, which are no test of the changes, it grew the metal in 19 of the 24 that did (RPBE in 4, and rev-vdW-DF2 in 2 if every adsorbate crowds every other), and wrongly in 3 of the 11 that didn't. It was off by 78 K (16%; +58 K) in 18 lowest reported temperatures of growth, against 47 K for guessing, and by 267 K (50%; +255 K) in 8 of decomposition, or 126 K (24%; +37 K) with graphite, against 86 K. Temperatures outside 50 to 650 °C count as those ends, and without graphite 9 of the 15 precursors didn't decompose below 650 °C. Most of the processes that grew the metal burn the ligands of Ru, Rh or Ir, and none confirms the model's growth from a chloride, or of a silicide or an aluminide. The model also missed our pass mark on published processes for Co, Cu, Ni, Pt, W and four nitrides, with no silicide or aluminide among them. They were listed beforehand, but the model was then changed after runs on closely related cycles, and a few weren't calculated. In rev-vdW-DF2 it grew the metal in 13 of 15 that did (7 if every adsorbate crowds every other, and 4 in RPBE), though two of those were only a Cu precursor's own decomposition. The count stayed at 13 until more of nitrogen's steps were added, which made it 14, but that came after these results had been seen, so the gain is no test. It grew the metal in just 2 of 12 more that had been set aside as poorer tests. It grew a conducting nitride in 2 of 10 that did, and only from 450 °C. Of 28 that gave an oxide, another nitride or nothing, it wrongly grew the conductor in 11 (4 with that crowding), and nothing in 14. With O₂ or O₃ as the only co-reactant, all 12 processes of Co, Cu, Ni and W really gave oxides, but it gave the metal in 7. It was off by a mean 122 K (23% of the absolute temperature; +89 K with its sign) in 11 lowest reported temperatures of growth, most of all on the nitrides, against 79 K for guessing their median. In 11 temperatures of decomposition, many only bounds and none on Cu or Ni, it was off by 264 K (51%; +264 K), or 135 K (26%; +84 K) with graphite, against 66 K. Those figures count as 650 °C the 2 that didn't grow below that, and the 7 that didn't decompose (1 with graphite)."], "members": [{"member": "Ti(C6H6)2", "note": "None up to 923 K in RPBE. Perhaps lower in rev-vdW-DF2, r²SCAN+rVV10 and optB88-vdW. The precursor's carbon has no sink in the model's main runs, so any that stays shuts the face, and limits the growth by assumption. A lack of deposition by the precursor alone, or a window's upper end, is therefore no sign that it's stable. In the other limit, if its carbon can also become graphite with no barrier, which may be too easy, the precursor alone first goes on depositing at 425 °C in rev-vdW-DF2. Only bare C atoms and chains become graphite, so any other fragments can jam the face, and delay that by over 100 K.", "rev-vdW-DF2": 323.0, "r²SCAN+rVV10": 323.0, "optB88-vdW": 323.0}, {"member": "Ti(CH3)2Cp2", "note": "None up to 923 K in RPBE. Perhaps lower in rev-vdW-DF2. With shared crowding, 373 K. Any metal from the precursor by itself grows at this compound face's rates, though it would soon cover the face, so such growth may be false. The precursor's carbon has no sink in the model's main runs, so any that stays shuts the face, and limits the growth by assumption. A lack of deposition by the precursor alone, or a window's upper end, is therefore no sign that it's stable. In the other limit, if its carbon can also become graphite with no barrier, which may be too easy, the precursor alone first goes on depositing at 325 °C in rev-vdW-DF2. Only bare C atoms and chains become graphite, so any other fragments can jam the face, and delay that by over 100 K.", "rev-vdW-DF2": 323.0, "r²SCAN+rVV10": 373.0, "optB88-vdW": 348.0}, {"member": "Ti(N(CH3)2)3Cp", "note": "None up to 923 K in RPBE. Perhaps lower in rev-vdW-DF2, r²SCAN+rVV10 and optB88-vdW. The precursor's carbon has no sink in the model's main runs, so any that stays shuts the face, and limits the growth by assumption. A lack of deposition by the precursor alone, or a window's upper end, is therefore no sign that it's stable. In the other limit, if its carbon can also become graphite with no barrier, which may be too easy, the precursor alone first goes on depositing at 400 °C in rev-vdW-DF2. Only bare C atoms and chains become graphite, so any other fragments can jam the face, and delay that by over 100 K.", "rev-vdW-DF2": 323.0, "r²SCAN+rVV10": 323.0, "optB88-vdW": 323.0}, {"member": "Ti(N(CH3)2)4", "note": "None up to 923 K in RPBE. Perhaps lower in rev-vdW-DF2 and optB88-vdW. With shared crowding, 398 K. Any metal from the precursor by itself grows at this compound face's rates, though it would soon cover the face, so such growth may be false. The precursor's carbon has no sink in the model's main runs, so any that stays shuts the face, and limits the growth by assumption. A lack of deposition by the precursor alone, or a window's upper end, is therefore no sign that it's stable. In the other limit, if its carbon can also become graphite with no barrier, which may be too easy, the precursor alone first goes on depositing at 200 °C in rev-vdW-DF2. Only bare C atoms and chains become graphite, so any other fragments can jam the face, and delay that by over 100 K.", "rev-vdW-DF2": 323.0, "r²SCAN+rVV10": 398.0, "optB88-vdW": 323.0}, {"member": "TiCpCl3", "note": "With shared crowding, 448 K. The precursor's carbon has no sink in the model's main runs, so any that stays shuts the face, and limits the growth by assumption. A lack of deposition by the precursor alone, or a window's upper end, is therefore no sign that it's stable. In the other limit, if its carbon can also become graphite with no barrier, which may be too easy, the precursor alone first goes on depositing at 350 °C in rev-vdW-DF2. Only bare C atoms and chains become graphite, so any other fragments can jam the face, and delay that by over 100 K.", "rev-vdW-DF2": 473.0, "r²SCAN+rVV10": 448.0, "optB88-vdW": 473.0, "RPBE": 748.0}], "agreement": {"margin": 25.0, "all methods but RPBE": {"on_each_member's_sign": {"agree": 5, "disagree": 0}, "on_each_pair's_order": {"agree": 4, "disagree": 0, "too_close_to_tell": 6}}, "all methods": {"on_each_member's_sign": {"agree": 5, "disagree": 0}, "on_each_pair's_order": {"agree": 4, "disagree": 0, "too_close_to_tell": 6}}, "r²SCAN+rVV10 against rev-vdW-DF2": {"on_each_member's_sign": {"agree": 5, "disagree": 0}, "on_each_pair's_order": {"agree": 4, "disagree": 0, "too_close_to_tell": 6}, "mean_difference": 20.0, "mean_absolute_difference_as_percent_of_the_mean_size": 8.5, "mean_absolute_difference_in_changes_between_members_as_percent_of_their_mean_size": 83.3}, "optB88-vdW against rev-vdW-DF2": {"on_each_member's_sign": {"agree": 5, "disagree": 0}, "on_each_pair's_order": {"agree": 4, "disagree": 0, "too_close_to_tell": 6}, "mean_difference": 5.0, "mean_absolute_difference_as_percent_of_the_mean_size": 1.4, "mean_absolute_difference_in_changes_between_members_as_percent_of_their_mean_size": 16.7}}}, {"quantity": "the lowest temperature at which the precursor by itself goes on depositing if its carbon can also become graphite with no barrier, in K", "methods_and_checks": ["Our own mean-field simulations of thermal ALD on one face of the film, every 25 °C from 50 to 650 °C, with rate constants from plane-wave DFT: rev-vdW-DF2's structures and vibrations, and each functional's single points. Doses are 10 Pa of the precursor for 2 s and 100 Pa of each co-reactant for 10 s. optB88-vdW is close kin to rev-vdW-DF2, and RPBE has no dispersion, which can give a molecule a false barrier to landing. The model has only the film's own surface and buries free carbon only where a quantity says so, so it can miss the decomposition that ends a real window. It assumes that by-products never return, so that an uphill cycle can run, that a dose of Si or B limits itself, and that just one layer of a compound film can react in a cycle, and mixes freely. It also assumes that H and a co-reactant's own species don't crowd the precursor's, though in DFT's layers they do. Many windows rest on that, so a note gives rev-vdW-DF2's value with shared crowding where it differs. Each cycle has its own list of steps, whose choice can change a carbon-bearing precursor's growth hundreds of times, and decide whether there is any. A full layer can jam, since a step's products need their whole size in it, which can give a false lack of growth. Growth can be very sensitive to those sizes: making one residue 7% smaller cut one cycle's a hundredfold, and giving fragments that differ only in H their own sizes, in place of one, moved some onsets by over 200 K, in several functionals alike. Growth counts as the film's where it's near its composition, the precursor doesn't go on depositing with its residues, and no one foreign solid stays favoured, with over one atom a nm² of its foreign elements on the face, through all the doses (in unlimited growth, the precursor's) of the last cycle, or of most of the last ones where they swing. One usually is after some dose, so a real film may be impure. Growth doesn't count as self-limited where a longer dose of the precursor, or of a co-reactant with Al or Zn, was found to raise the deposit steeply, to several layers. All four functionals put every checked deposition from a halide, a carbonyl or RuO4 too far uphill, by about half of its enthalpy's mean size, so a lack of growth, or etching, may be false even where they agree. This model missed our pass mark against published processes (70% of each outcome right, and temperatures within 50 K, better than guessing their median and 75% in order). So did an earlier version, whose cases guided its changes. It ran at its own doses, on flat faces, and is fitted to no case, but wasn't built blind to any. Growth counted, self-limited or not, at any temperature that the paper tried, unless one foreign solid stayed favoured. The figures are rev-vdW-DF2's. Its new cases are too few for a pass. Of 6 processes that grew the metal, it grew it in 3, but all of those are just old cases with one more dose. In 6 that grew an oxide or a nitride, it grew no metal, but nothing else either. For 7 precursors, its temperatures of decomposition were a mean 219 K from the published ones (42% of the absolute temperature; +162 K with its sign), or 120 K (23%; +40 K) if their carbon can become graphite, against 85 K for guessing their median. Many of the published ones are only upper bounds, and one is disputed. On the old cases, which are no test of the changes, it grew the metal in 19 of the 24 that did (RPBE in 4, and rev-vdW-DF2 in 2 if every adsorbate crowds every other), and wrongly in 3 of the 11 that didn't. It was off by 78 K (16%; +58 K) in 18 lowest reported temperatures of growth, against 47 K for guessing, and by 267 K (50%; +255 K) in 8 of decomposition, or 126 K (24%; +37 K) with graphite, against 86 K. Temperatures outside 50 to 650 °C count as those ends, and without graphite 9 of the 15 precursors didn't decompose below 650 °C. Most of the processes that grew the metal burn the ligands of Ru, Rh or Ir, and none confirms the model's growth from a chloride, or of a silicide or an aluminide. The model also missed our pass mark on published processes for Co, Cu, Ni, Pt, W and four nitrides, with no silicide or aluminide among them. They were listed beforehand, but the model was then changed after runs on closely related cycles, and a few weren't calculated. In rev-vdW-DF2 it grew the metal in 13 of 15 that did (7 if every adsorbate crowds every other, and 4 in RPBE), though two of those were only a Cu precursor's own decomposition. The count stayed at 13 until more of nitrogen's steps were added, which made it 14, but that came after these results had been seen, so the gain is no test. It grew the metal in just 2 of 12 more that had been set aside as poorer tests. It grew a conducting nitride in 2 of 10 that did, and only from 450 °C. Of 28 that gave an oxide, another nitride or nothing, it wrongly grew the conductor in 11 (4 with that crowding), and nothing in 14. With O₂ or O₃ as the only co-reactant, all 12 processes of Co, Cu, Ni and W really gave oxides, but it gave the metal in 7. It was off by a mean 122 K (23% of the absolute temperature; +89 K with its sign) in 11 lowest reported temperatures of growth, most of all on the nitrides, against 79 K for guessing their median. In 11 temperatures of decomposition, many only bounds and none on Cu or Ni, it was off by 264 K (51%; +264 K), or 135 K (26%; +84 K) with graphite, against 66 K. Those figures count as 650 °C the 2 that didn't grow below that, and the 7 that didn't decompose (1 with graphite)."], "members": [{"member": "Ti(C6H6)2", "note": "No temperature can be given in RPBE. The precursor's carbon has no sink in the model's main runs, so any that stays shuts the face, and limits the growth by assumption. A lack of deposition by the precursor alone, or a window's upper end, is therefore no sign that it's stable. In the other limit, if its carbon can also become graphite with no barrier, which may be too easy, the precursor alone first goes on depositing at 425 °C in rev-vdW-DF2. Only bare C atoms and chains become graphite, so any other fragments can jam the face, and delay that by over 100 K.", "rev-vdW-DF2": 698.0, "r²SCAN+rVV10": 698.0, "optB88-vdW": 648.0}, {"member": "Ti(CH3)2Cp2", "note": "No temperature can be given in RPBE. Any metal from the precursor by itself grows at this compound face's rates, though it would soon cover the face, so such growth may be false. The precursor's carbon has no sink in the model's main runs, so any that stays shuts the face, and limits the growth by assumption. A lack of deposition by the precursor alone, or a window's upper end, is therefore no sign that it's stable. In the other limit, if its carbon can also become graphite with no barrier, which may be too easy, the precursor alone first goes on depositing at 325 °C in rev-vdW-DF2. Only bare C atoms and chains become graphite, so any other fragments can jam the face, and delay that by over 100 K.", "rev-vdW-DF2": 598.0, "r²SCAN+rVV10": 623.0, "optB88-vdW": 598.0}, {"member": "Ti(N(CH3)2)3Cp", "note": "No temperature can be given in RPBE. With shared crowding, 648 K. The precursor's carbon has no sink in the model's main runs, so any that stays shuts the face, and limits the growth by assumption. A lack of deposition by the precursor alone, or a window's upper end, is therefore no sign that it's stable. In the other limit, if its carbon can also become graphite with no barrier, which may be too easy, the precursor alone first goes on depositing at 400 °C in rev-vdW-DF2. Only bare C atoms and chains become graphite, so any other fragments can jam the face, and delay that by over 100 K.", "rev-vdW-DF2": 673.0, "r²SCAN+rVV10": 873.0, "optB88-vdW": 548.0}, {"member": "Ti(N(CH3)2)4", "note": "No temperature can be given in RPBE. With shared crowding, 498 K. Any metal from the precursor by itself grows at this compound face's rates, though it would soon cover the face, so such growth may be false. The precursor's carbon has no sink in the model's main runs, so any that stays shuts the face, and limits the growth by assumption. A lack of deposition by the precursor alone, or a window's upper end, is therefore no sign that it's stable. In the other limit, if its carbon can also become graphite with no barrier, which may be too easy, the precursor alone first goes on depositing at 200 °C in rev-vdW-DF2. Only bare C atoms and chains become graphite, so any other fragments can jam the face, and delay that by over 100 K.", "rev-vdW-DF2": 473.0, "r²SCAN+rVV10": 523.0, "optB88-vdW": 498.0}, {"member": "TiCpCl3", "note": "The precursor's carbon has no sink in the model's main runs, so any that stays shuts the face, and limits the growth by assumption. A lack of deposition by the precursor alone, or a window's upper end, is therefore no sign that it's stable. In the other limit, if its carbon can also become graphite with no barrier, which may be too easy, the precursor alone first goes on depositing at 350 °C in rev-vdW-DF2. Only bare C atoms and chains become graphite, so any other fragments can jam the face, and delay that by over 100 K.", "rev-vdW-DF2": 623.0, "r²SCAN+rVV10": 648.0, "optB88-vdW": 623.0, "RPBE": 773.0}], "agreement": {"margin": 25.0, "all methods but RPBE": {"on_each_member's_sign": {"agree": 5, "disagree": 0}, "on_each_pair's_order": {"agree": 5, "disagree": 3, "too_close_to_tell": 2}}, "all methods": {"on_each_member's_sign": {"agree": 5, "disagree": 0}, "on_each_pair's_order": {"agree": 5, "disagree": 3, "too_close_to_tell": 2}}, "r²SCAN+rVV10 against rev-vdW-DF2": {"on_each_member's_sign": {"agree": 5, "disagree": 0}, "on_each_pair's_order": {"agree": 8, "disagree": 0, "too_close_to_tell": 2}, "mean_difference": 60.0, "mean_absolute_difference_as_percent_of_the_mean_size": 9.8, "mean_absolute_difference_in_changes_between_members_as_percent_of_their_mean_size": 81.0}, "optB88-vdW against rev-vdW-DF2": {"on_each_member's_sign": {"agree": 5, "disagree": 0}, "on_each_pair's_order": {"agree": 5, "disagree": 2, "too_close_to_tell": 3}, "mean_difference": -30.0, "mean_absolute_difference_as_percent_of_the_mean_size": 6.5, "mean_absolute_difference_in_changes_between_members_as_percent_of_their_mean_size": 66.7}}}, {"quantity": "the width of the film's window of self-limited growth up to 400 °C, in K (25 for each temperature in it)", "methods_and_checks": ["Our own mean-field simulations of thermal ALD on one face of the film, every 25 °C from 50 to 650 °C, with rate constants from plane-wave DFT: rev-vdW-DF2's structures and vibrations, and each functional's single points. Doses are 10 Pa of the precursor for 2 s and 100 Pa of each co-reactant for 10 s. optB88-vdW is close kin to rev-vdW-DF2, and RPBE has no dispersion, which can give a molecule a false barrier to landing. The model has only the film's own surface and buries free carbon only where a quantity says so, so it can miss the decomposition that ends a real window. It assumes that by-products never return, so that an uphill cycle can run, that a dose of Si or B limits itself, and that just one layer of a compound film can react in a cycle, and mixes freely. It also assumes that H and a co-reactant's own species don't crowd the precursor's, though in DFT's layers they do. Many windows rest on that, so a note gives rev-vdW-DF2's value with shared crowding where it differs. Each cycle has its own list of steps, whose choice can change a carbon-bearing precursor's growth hundreds of times, and decide whether there is any. A full layer can jam, since a step's products need their whole size in it, which can give a false lack of growth. Growth can be very sensitive to those sizes: making one residue 7% smaller cut one cycle's a hundredfold, and giving fragments that differ only in H their own sizes, in place of one, moved some onsets by over 200 K, in several functionals alike. Growth counts as the film's where it's near its composition, the precursor doesn't go on depositing with its residues, and no one foreign solid stays favoured, with over one atom a nm² of its foreign elements on the face, through all the doses (in unlimited growth, the precursor's) of the last cycle, or of most of the last ones where they swing. One usually is after some dose, so a real film may be impure. Growth doesn't count as self-limited where a longer dose of the precursor, or of a co-reactant with Al or Zn, was found to raise the deposit steeply, to several layers. All four functionals put every checked deposition from a halide, a carbonyl or RuO4 too far uphill, by about half of its enthalpy's mean size, so a lack of growth, or etching, may be false even where they agree. This model missed our pass mark against published processes (70% of each outcome right, and temperatures within 50 K, better than guessing their median and 75% in order). So did an earlier version, whose cases guided its changes. It ran at its own doses, on flat faces, and is fitted to no case, but wasn't built blind to any. Growth counted, self-limited or not, at any temperature that the paper tried, unless one foreign solid stayed favoured. The figures are rev-vdW-DF2's. Its new cases are too few for a pass. Of 6 processes that grew the metal, it grew it in 3, but all of those are just old cases with one more dose. In 6 that grew an oxide or a nitride, it grew no metal, but nothing else either. For 7 precursors, its temperatures of decomposition were a mean 219 K from the published ones (42% of the absolute temperature; +162 K with its sign), or 120 K (23%; +40 K) if their carbon can become graphite, against 85 K for guessing their median. Many of the published ones are only upper bounds, and one is disputed. On the old cases, which are no test of the changes, it grew the metal in 19 of the 24 that did (RPBE in 4, and rev-vdW-DF2 in 2 if every adsorbate crowds every other), and wrongly in 3 of the 11 that didn't. It was off by 78 K (16%; +58 K) in 18 lowest reported temperatures of growth, against 47 K for guessing, and by 267 K (50%; +255 K) in 8 of decomposition, or 126 K (24%; +37 K) with graphite, against 86 K. Temperatures outside 50 to 650 °C count as those ends, and without graphite 9 of the 15 precursors didn't decompose below 650 °C. Most of the processes that grew the metal burn the ligands of Ru, Rh or Ir, and none confirms the model's growth from a chloride, or of a silicide or an aluminide. The model also missed our pass mark on published processes for Co, Cu, Ni, Pt, W and four nitrides, with no silicide or aluminide among them. They were listed beforehand, but the model was then changed after runs on closely related cycles, and a few weren't calculated. In rev-vdW-DF2 it grew the metal in 13 of 15 that did (7 if every adsorbate crowds every other, and 4 in RPBE), though two of those were only a Cu precursor's own decomposition. The count stayed at 13 until more of nitrogen's steps were added, which made it 14, but that came after these results had been seen, so the gain is no test. It grew the metal in just 2 of 12 more that had been set aside as poorer tests. It grew a conducting nitride in 2 of 10 that did, and only from 450 °C. Of 28 that gave an oxide, another nitride or nothing, it wrongly grew the conductor in 11 (4 with that crowding), and nothing in 14. With O₂ or O₃ as the only co-reactant, all 12 processes of Co, Cu, Ni and W really gave oxides, but it gave the metal in 7. It was off by a mean 122 K (23% of the absolute temperature; +89 K with its sign) in 11 lowest reported temperatures of growth, most of all on the nitrides, against 79 K for guessing their median. In 11 temperatures of decomposition, many only bounds and none on Cu or Ni, it was off by 264 K (51%; +264 K), or 135 K (26%; +84 K) with graphite, against 66 K. Those figures count as 650 °C the 2 that didn't grow below that, and the 7 that didn't decompose (1 with graphite)."], "members": [{"member": "Ti(C6H6)2", "note": "The precursor's carbon has no sink in the model's main runs, so any that stays shuts the face, and limits the growth by assumption. A lack of deposition by the precursor alone, or a window's upper end, is therefore no sign that it's stable. In the other limit, if its carbon can also become graphite with no barrier, which may be too easy, the precursor alone first goes on depositing at 425 °C in rev-vdW-DF2. Only bare C atoms and chains become graphite, so any other fragments can jam the face, and delay that by over 100 K.", "rev-vdW-DF2": 0.0, "r²SCAN+rVV10": 0.0, "optB88-vdW": 0.0, "RPBE": 0.0}, {"member": "Ti(CH3)2Cp2", "note": "Any metal from the precursor by itself grows at this compound face's rates, though it would soon cover the face, so such growth may be false. The precursor's carbon has no sink in the model's main runs, so any that stays shuts the face, and limits the growth by assumption. A lack of deposition by the precursor alone, or a window's upper end, is therefore no sign that it's stable. In the other limit, if its carbon can also become graphite with no barrier, which may be too easy, the precursor alone first goes on depositing at 325 °C in rev-vdW-DF2. Only bare C atoms and chains become graphite, so any other fragments can jam the face, and delay that by over 100 K.", "rev-vdW-DF2": 0.0, "r²SCAN+rVV10": 0.0, "optB88-vdW": 0.0, "RPBE": 0.0}, {"member": "Ti(N(CH3)2)3Cp", "note": "The precursor's carbon has no sink in the model's main runs, so any that stays shuts the face, and limits the growth by assumption. A lack of deposition by the precursor alone, or a window's upper end, is therefore no sign that it's stable. In the other limit, if its carbon can also become graphite with no barrier, which may be too easy, the precursor alone first goes on depositing at 400 °C in rev-vdW-DF2. Only bare C atoms and chains become graphite, so any other fragments can jam the face, and delay that by over 100 K.", "rev-vdW-DF2": 0.0, "r²SCAN+rVV10": 0.0, "optB88-vdW": 0.0, "RPBE": 0.0}, {"member": "Ti(N(CH3)2)4", "note": "Any metal from the precursor by itself grows at this compound face's rates, though it would soon cover the face, so such growth may be false. The precursor's carbon has no sink in the model's main runs, so any that stays shuts the face, and limits the growth by assumption. A lack of deposition by the precursor alone, or a window's upper end, is therefore no sign that it's stable. In the other limit, if its carbon can also become graphite with no barrier, which may be too easy, the precursor alone first goes on depositing at 200 °C in rev-vdW-DF2. Only bare C atoms and chains become graphite, so any other fragments can jam the face, and delay that by over 100 K.", "rev-vdW-DF2": 0.0, "r²SCAN+rVV10": 0.0, "optB88-vdW": 0.0, "RPBE": 0.0}, {"member": "TiBr4", "rev-vdW-DF2": 0.0, "r²SCAN+rVV10": 0.0, "optB88-vdW": 0.0, "RPBE": 0.0}, {"member": "TiCl4", "rev-vdW-DF2": 0.0, "r²SCAN+rVV10": 0.0, "optB88-vdW": 0.0, "RPBE": 0.0}, {"member": "TiCpCl3", "note": "The precursor's carbon has no sink in the model's main runs, so any that stays shuts the face, and limits the growth by assumption. A lack of deposition by the precursor alone, or a window's upper end, is therefore no sign that it's stable. In the other limit, if its carbon can also become graphite with no barrier, which may be too easy, the precursor alone first goes on depositing at 350 °C in rev-vdW-DF2. Only bare C atoms and chains become graphite, so any other fragments can jam the face, and delay that by over 100 K. ", "rev-vdW-DF2": 0.0, "r²SCAN+rVV10": 0.0, "optB88-vdW": 0.0, "RPBE": 0.0}, {"member": "TiI4", "rev-vdW-DF2": 0.0, "r²SCAN+rVV10": 0.0, "optB88-vdW": 0.0, "RPBE": 0.0}], "agreement": {"margin": 25.0, "all methods but RPBE": {"on_each_member's_sign": {"agree": 0, "disagree": 0, "too_close_to_tell": 8}, "on_each_pair's_order": {"agree": 0, "disagree": 0, "too_close_to_tell": 28}}, "all methods": {"on_each_member's_sign": {"agree": 0, "disagree": 0, "too_close_to_tell": 8}, "on_each_pair's_order": {"agree": 0, "disagree": 0, "too_close_to_tell": 28}}, "r²SCAN+rVV10 against rev-vdW-DF2": {"on_each_member's_sign": {"agree": 0, "disagree": 0, "too_close_to_tell": 8}, "on_each_pair's_order": {"agree": 0, "disagree": 0, "too_close_to_tell": 28}, "mean_difference": 0.0, "mean_absolute_difference_as_percent_of_the_mean_size": null, "mean_absolute_difference_in_changes_between_members_as_percent_of_their_mean_size": null}, "optB88-vdW against rev-vdW-DF2": {"on_each_member's_sign": {"agree": 0, "disagree": 0, "too_close_to_tell": 8}, "on_each_pair's_order": {"agree": 0, "disagree": 0, "too_close_to_tell": 28}, "mean_difference": 0.0, "mean_absolute_difference_as_percent_of_the_mean_size": null, "mean_absolute_difference_in_changes_between_members_as_percent_of_their_mean_size": null}, "RPBE against rev-vdW-DF2": {"on_each_member's_sign": {"agree": 0, "disagree": 0, "too_close_to_tell": 8}, "on_each_pair's_order": {"agree": 0, "disagree": 0, "too_close_to_tell": 28}, "mean_difference": 0.0, "mean_absolute_difference_as_percent_of_the_mean_size": null, "mean_absolute_difference_in_changes_between_members_as_percent_of_their_mean_size": null}}}]}